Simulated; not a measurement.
{"material": "Fm-3m PbSe(111) on P4₁2₁2 TeO₂(110)", "family": "junctions of semiconductors and insulators", "design": {"substrate": "TeO2", "film": "PbSe", "fit": 1}, "method": "One abrupt interface between two stoichiometric slabs in vacuum, at 0 K, with the film strained to the substrate. Indices are on the axes of each space group's standard setting. Each crystal was relaxed beforehand in r²SCAN+rVV10 in VASP. The learned potential PET-MAD ranked its faces and endings, and with D3 chose the arrangement, and but for magnetic metals and some other magnets set the film's thinning and inner displacements and each slab's far face, which DFT holds as they are. r²SCAN+rVV10 in our DFT code (PAW, 480 eV, dipole correction) relaxed up to 6 Å on each side of the interface, and the same atoms of each slab alone, for up to three pairs of endings. The values are those of the pair with the highest work of separation less the cost of its two cuts, which is the potential's less what the bare slabs gain in DFT. Band edges are those of the unstrained bulk crystals in HSE06, plus any spin–orbit shift, lined up by the atoms' potentials in each slab's middle, and followed to the interface along any field there. The spin–orbit shifts of PbSe are HSE06's own, on that build. They're how far the whole zone's edges move, against the mean potential, when the coupling is turned on. The spin–orbit shifts of TeO₂ are from r²SCAN in VASP.", "check_against_measurements": {"summary": "The valence offsets were compared with published measurements on 103 pairs, whatever face was measured, and the conduction offsets on 40, many of them derived from measured gaps. They were 0.91 and 0.93 eV off (root mean square). Half of the valence offsets were within 0.38 eV, but 19 missed by over 1 eV, and the worst by 3.9 eV. Sorted afterwards, those with a face that is said to be made neutral by a partly filled plane, or with a warning of a field, did no better than predicting no change, and those with a gap of over 6 eV were about 1.2 eV off. The work and the dipole are unchecked. About a fifth of the library was added after this comparison: most of its magnets, ordered alloys and semimetals, every crystal of over 24 atoms, and those with Pr, Nd or a noble gas.", "properties": {"valence offset": {"bar": "missed, with a mean error in a change of 0.92 eV, against a bar of 0.35 and 1.76 for predicting no change", "least_change_taken_as_resolved": "0.95 eV"}, "conduction offset": {"bar": "missed, with a mean error in a change of 0.70 eV, against a bar of 0.35 and 1.42 for predicting no change", "least_change_taken_as_resolved": "0.95 eV"}}}, "known_limit": "Our DFT code often warns that a k-mesh, which is shifted off Γ, lacks the crystal's symmetry. For 107 bulk crystals with that warning, the HSE06 gaps were within 0.1 eV of VASP's. Its effect on the slabs is untested.", "warnings": ["Nothing tests how far the two crystals would react in time, or whether this interface could be grown. Other faces, endings or oxygen contents can give very different values."], "caution": "Some of these results are doubtful; see the notes after them.", "substrate": {"formula": "TeO2", "space_group": "P4_12_12", "lattice_lengths_A": [4.776, 4.776, 7.6], "face": "(110)", "cells_in_the_ending": 1, "outer_planes_before_relaxing": "Te₂, O₂ at 0.4 Å, O₂ at 1.3 Å, O₂ at 2.0 Å (the cut goes through a plane of Te₄, and leaves it partly filled, with Te₂)", "on_the_relaxed_bare_face": "each element's outermost atom lies at a depth of 0.0 Å for O and 0.4 Å for Te", "hse06_gap_eV": 4.12, "r2scan_rvv10_gap_without_spin_orbit_coupling_eV": 3.46, "spin_orbit_coupling_included": true, "bare_ionisation_energy_eV": 6.1, "bare_electron_affinity_eV": 1.97}, "film": {"formula": "PbSe", "space_group": "Fm-3m", "lattice_lengths_A": [6.145, 6.145, 6.145], "face": "(111)", "cells_in_the_ending": 2, "outer_planes_before_relaxing": "Pb, Se₂ at 1.8 Å", "on_the_relaxed_bare_face": "each element's outermost atom lies at a depth of 0.0 Å for Pb and 1.3 Å for Se", "note": "The lattice lengths are the unstrained crystal's, and the bare levels the strained film's.", "hse06_gap_eV": 0.15, "r2scan_rvv10_gap_without_spin_orbit_coupling_eV": 0.57, "spin_orbit_coupling_included": true, "bare_ionisation_energy_eV": 4.12, "bare_electron_affinity_eV": 3.97}, "fit": "6 cells of PbSe(111) on 2 of TeO₂(110), with [11-2] along [001], in 102.7 Å² and 228 atoms; the film is strained by +3.6% and +1.0% in the plane and −2.8% along its normal", "values": {"valence_offset_eV": 2.26, "conduction_offset_eV": -1.71, "work_of_separation_J_per_m2": 0.75, "shortest_distance_across_A": 2.3, "interface_dipole_eV": 0.29, "alignment": "straddling (type I), with the lower conduction edge in PbSe and the higher valence edge in PbSe"}, "standard_errors": {}, "definitions": {"valence_offset_eV": "The film's valence edge less the substrate's.", "conduction_offset_eV": "The film's conduction edge less the substrate's.", "work_of_separation_J_per_m2": "The energy to part the interface into two relaxed slabs, with the film still strained.", "shortest_distance_across_A": "The shortest distance between an atom of the substrate and one of the film.", "interface_dipole_eV": "How far joining raises the film's levels against the substrate's, from where a common vacuum level puts them."}, "search": ["the learned potential PET-MAD, with D3's dispersion, relaxed 32 placings of 2 pairs of endings, and has a work of separation of 0.76 J/m² for this one", "TeO₂ ends, before relaxing and in one cell of its face, in Te₂, O₂ at 0.4 Å, O₂ at 1.3 Å, O₂ at 2.0 Å (the cut goes through a plane of Te₄, and leaves it partly filled, with Te₂)", "PbSe(111) is made neutral by a partly filled outer plane, and ends, before relaxing and in 2 cells of its face, in Pb, Se₂ at 1.8 Å"], "other_endings": ["in the same DFT with TeO₂ ending in O, Te₂ at 0.5 Å, O at 0.8 Å, O₂ at 1.7 Å (the cut goes through a plane of TeO₂, and leaves it partly filled, with O), which ranks 0.13 J/m² behind: valence offset +2.57 eV, conduction offset −1.40 eV, dipole +0.18 eV and work of separation 0.69 J/m², with a bare ionisation energy of 6.52 eV for TeO₂ and Pb–O nearest across (its joined cell's furthest atom, of Pb, moved 1.47 Å; less sure, for a rearranged joined cell)"], "bonding": "shortest distance across 2.30 Å (Pb–O, the film's atom first); contacts within 1.17 times their covalent radii and 0.7 Å of both atoms' shortest: Pb–O 3.9 per nm² at 2.30–2.44 Å, Se–Te 1.9 per nm² at 2.58–2.63 Å", "structure": {"cell_A": [[0.0, 7.6, 0.0], [-13.508, 0.0, 0.0], [0.0, 0.0, 60.48]], "symbols": "Te Te O O O O O O O O Te Te Te Te O O O O O O O O Te Te Te Te O O O O O O O O Te Te Te Te O O O O O O O O Te Te Te Te O O O O O O O O Te Te Te Te O O O O O O O O Te Te Te Te O O O O O O O O Te Te Te Te O O O O O O O O Te Te Te Te O O O O O O O O Te Te Te Te O O O O O O O O Te Te Te Te O O O O O O O O Te Te Te Te O O O O O O O O Te Te Pb Se Se Pb Pb Se Se Pb Pb Se Se Pb Pb Se Se Pb Pb Se Se Pb Pb Se Se Pb Pb Se Se Pb Pb Se Se Pb Pb Se Se Pb Pb Se Se Pb Pb Se Se Pb Pb Se Se Pb Pb Se Se Pb Pb Se Se Pb Pb Se Se Pb Pb Se Se Pb Pb Se Se Pb Pb Se Se Pb Pb Se Se Pb Pb Se Se Pb Pb Se Se Pb", "substrate_atoms": 144, "positions_from_the_learned_potential_A": [[-3.47, 1.98, 8.25], [-6.68, 0.45, 8.25], [-4.54, 0.45, 8.52], [-1.95, 1.0, 7.79], [-6.63, 1.95, 9.36], [-0.34, 6.65, 9.39], [-3.84, 5.32, 10.13], [-3.02, 2.4, 10.07], [-5.42, 3.46, 11.22], [-1.32, 4.39, 10.87], [-3.39, 4.0, 11.29], [-6.64, 2.04, 11.49], [-0.14, 5.78, 11.38], [-3.39, 7.57, 11.58], [-1.4, 7.1, 11.94], [-5.48, 0.55, 11.66], [-3.05, 1.39, 12.8], [-3.89, 6.18, 12.79], [-0.4, 5.15, 13.42], [-6.33, 2.32, 13.56], [-2.04, 3.31, 14.43], [-4.71, 4.29, 14.43], [-6.75, 3.8, 14.68], [-3.22, 1.9, 14.84], [-3.53, 5.7, 14.84], [-6.75, 0.0, 14.99], [-4.71, 7.11, 15.25], [-2.04, 0.49, 15.25], [-6.35, 1.41, 16.17], [-0.41, 6.19, 16.17], [-3.78, 5.21, 16.88], [-2.97, 2.39, 16.88], [-5.42, 3.31, 17.81], [-1.34, 4.29, 17.81], [-3.38, 3.8, 18.06], [-6.6, 1.9, 18.21], [-0.15, 5.7, 18.21], [-3.38, 0.0, 18.37], [-1.34, 7.11, 18.62], [-5.42, 0.49, 18.62], [-2.97, 1.41, 19.55], [-3.78, 6.19, 19.55], [-0.41, 5.21, 20.26], [-6.35, 2.39, 20.26], [-2.04, 3.31, 21.18], [-4.71, 4.29, 21.18], [-6.75, 3.8, 21.44], [-3.22, 1.9, 21.59], [-3.53, 5.7, 21.59], [-6.75, 0.0, 21.75], [-4.71, 7.11, 22.0], [-2.04, 0.49, 22.0], [-6.34, 1.43, 22.93], [-0.49, 6.14, 22.87], [-3.75, 5.22, 23.64], [-2.9, 2.42, 23.64], [-5.41, 3.34, 24.47], [-1.32, 4.35, 24.76], [-3.39, 3.81, 24.84], [-6.62, 1.96, 24.94], [-0.1, 5.78, 24.92], [-3.39, 0.03, 25.08], [-1.36, 7.13, 25.37], [-5.49, 0.51, 25.38], [-3.05, 1.34, 26.35], [-3.84, 6.14, 26.22], [-13.3, 5.48, 27.01], [-6.29, 2.57, 27.0], [-2.17, 4.43, 27.84], [-4.67, 4.44, 28.06], [-6.79, 3.98, 28.2], [-3.41, 5.84, 28.24], [-10.22, 1.98, 8.25], [-13.44, 0.45, 8.25], [-11.29, 0.45, 8.52], [-8.71, 1.0, 7.79], [-13.38, 1.95, 9.36], [-7.1, 6.65, 9.39], [-10.6, 5.32, 10.13], [-9.78, 2.4, 10.07], [-12.18, 3.46, 11.22], [-8.07, 4.39, 10.87], [-10.14, 4.0, 11.29], [-13.39, 2.04, 11.49], [-6.89, 5.78, 11.38], [-10.15, 7.57, 11.58], [-8.15, 7.1, 11.94], [-12.24, 0.55, 11.66], [-9.8, 1.39, 12.8], [-10.64, 6.18, 12.79], [-7.15, 5.15, 13.42], [-13.08, 2.32, 13.56], [-8.8, 3.31, 14.43], [-11.47, 4.29, 14.43], [-13.51, 3.8, 14.68], [-9.98, 1.9, 14.84], [-10.29, 5.7, 14.84], [0.0, 0.0, 14.99], [-11.47, 7.11, 15.25], [-8.8, 0.49, 15.25], [-13.1, 1.41, 16.17], [-7.16, 6.19, 16.17], [-10.54, 5.21, 16.88], [-9.72, 2.39, 16.88], [-12.17, 3.31, 17.81], [-8.09, 4.29, 17.81], [-10.13, 3.8, 18.06], [-13.35, 1.9, 18.21], [-6.91, 5.7, 18.21], [-10.13, 0.0, 18.37], [-8.09, 7.11, 18.62], [-12.17, 0.49, 18.62], [-9.72, 1.41, 19.55], [-10.54, 6.19, 19.55], [-7.16, 5.21, 20.26], [-13.1, 2.39, 20.26], [-8.8, 3.31, 21.18], [-11.47, 4.29, 21.18], [0.0, 3.8, 21.44], [-9.98, 1.9, 21.59], [-10.29, 5.7, 21.59], [0.0, 0.0, 21.75], [-11.47, 7.11, 22.0], [-8.8, 0.49, 22.0], [-13.06, 1.32, 23.04], [-7.17, 6.21, 22.98], [-10.53, 5.19, 23.65], [-9.74, 2.4, 23.63], [-12.28, 3.39, 24.72], [-8.07, 4.35, 24.75], [-10.16, 3.79, 24.89], [-0.01, 1.98, 24.99], [-6.87, 5.77, 25.0], [-10.12, 7.34, 25.42], [-8.09, 7.2, 25.42], [-12.3, 0.72, 25.75], [-9.95, 0.63, 27.1], [-10.46, 5.71, 26.26], [-7.06, 5.53, 27.14], [-0.39, 2.53, 27.09], [-8.74, 3.38, 27.81], [-11.6, 3.25, 27.97], [-0.09, 4.06, 28.19], [-10.13, 4.06, 28.99], [-5.61, 6.83, 52.69], [-5.62, 1.55, 51.24], [-7.87, 5.6, 51.34], [-5.61, 4.25, 49.47], [-7.88, 0.48, 49.6], [-5.62, 6.69, 47.77], [-7.87, 3.05, 47.83], [-5.62, 1.74, 46.07], [-7.87, 5.54, 46.07], [-5.62, 4.27, 44.35], [-7.87, 0.47, 44.35], [-5.62, 6.81, 42.63], [-7.87, 3.01, 42.63], [-5.62, 1.74, 40.9], [-7.87, 5.54, 40.9], [-5.62, 4.27, 39.18], [-7.87, 0.47, 39.18], [-5.62, 6.81, 37.46], [-7.87, 3.01, 37.46], [-5.62, 1.74, 35.73], [-7.87, 5.54, 35.73], [-5.62, 4.29, 34.07], [-7.84, 0.61, 34.02], [-5.66, 6.88, 32.2], [-7.64, 3.02, 32.3], [-5.64, 1.7, 30.52], [-8.02, 5.82, 30.48], [-7.93, 0.36, 28.45], [-10.11, 6.83, 52.69], [-10.13, 1.55, 51.24], [-12.37, 5.6, 51.34], [-10.12, 4.25, 49.47], [-12.38, 0.48, 49.6], [-10.12, 6.69, 47.77], [-12.37, 3.05, 47.83], [-10.12, 1.74, 46.07], [-12.37, 5.54, 46.07], [-10.12, 4.27, 44.35], [-12.37, 0.47, 44.35], [-10.12, 6.81, 42.63], [-12.37, 3.01, 42.63], [-10.12, 1.74, 40.9], [-12.37, 5.54, 40.9], [-10.12, 4.27, 39.18], [-12.37, 0.47, 39.18], [-10.12, 6.81, 37.46], [-12.37, 3.01, 37.46], [-10.12, 1.74, 35.73], [-12.37, 5.54, 35.73], [-10.11, 4.36, 33.98], [-12.38, 0.54, 34.08], [-10.21, 6.74, 32.31], [-12.59, 3.11, 32.24], [-9.97, 1.93, 30.42], [-12.3, 5.65, 30.62], [-12.09, 0.78, 28.1], [-1.11, 6.83, 52.69], [-1.12, 1.55, 51.24], [-3.36, 5.6, 51.34], [-1.11, 4.25, 49.47], [-3.37, 0.48, 49.6], [-1.12, 6.69, 47.77], [-3.36, 3.05, 47.83], [-1.12, 1.74, 46.07], [-3.37, 5.54, 46.07], [-1.12, 4.27, 44.35], [-3.37, 0.47, 44.35], [-1.12, 6.81, 42.63], [-3.37, 3.01, 42.63], [-1.12, 1.74, 40.9], [-3.37, 5.54, 40.9], [-1.12, 4.27, 39.18], [-3.37, 0.47, 39.18], [-1.12, 6.81, 37.46], [-3.37, 3.01, 37.46], [-1.12, 1.74, 35.73], [-3.37, 5.54, 35.73], [-1.1, 4.28, 34.01], [-3.39, 0.42, 34.07], [-1.05, 6.91, 32.18], [-3.34, 2.87, 32.28], [-1.17, 1.78, 30.51], [-3.33, 5.46, 30.85], [-3.4, 2.24, 28.44]], "relaxed_positions_A": [[-3.47, 1.98, 8.25], [-6.68, 0.45, 8.25], [-4.54, 0.45, 8.52], [-1.95, 1.0, 7.79], [-6.63, 1.95, 9.36], [-0.34, 6.65, 9.39], [-3.84, 5.32, 10.13], [-3.02, 2.4, 10.07], [-5.42, 3.46, 11.22], [-1.32, 4.39, 10.87], [-3.39, 4.0, 11.29], [-6.64, 2.04, 11.49], [-0.14, 5.78, 11.38], [-3.39, 7.57, 11.58], [-1.4, 7.1, 11.94], [-5.48, 0.55, 11.66], [-3.05, 1.39, 12.8], [-3.89, 6.18, 12.79], [-0.4, 5.15, 13.42], [-6.33, 2.32, 13.56], [-2.04, 3.31, 14.43], [-4.71, 4.29, 14.43], [-6.75, 3.8, 14.68], [-3.22, 1.9, 14.84], [-3.53, 5.7, 14.84], [-6.75, 0.0, 14.99], [-4.71, 7.11, 15.25], [-2.04, 0.49, 15.25], [-6.35, 1.41, 16.17], [-0.41, 6.19, 16.17], [-3.78, 5.21, 16.88], [-2.97, 2.39, 16.88], [-5.42, 3.31, 17.81], [-1.34, 4.29, 17.81], [-3.38, 3.8, 18.06], [-6.6, 1.9, 18.21], [-0.15, 5.7, 18.21], [-3.38, 0.0, 18.37], [-1.34, 7.11, 18.62], [-5.42, 0.49, 18.62], [-2.97, 1.41, 19.55], [-3.78, 6.19, 19.55], [-0.41, 5.21, 20.26], [-6.35, 2.39, 20.26], [-2.04, 3.31, 21.18], [-4.71, 4.29, 21.18], [-6.75, 3.8, 21.44], [-3.22, 1.9, 21.59], [-3.53, 5.7, 21.59], [-6.75, 0.0, 21.75], [-4.71, 7.11, 22.0], [-2.04, 0.49, 22.0], [-6.35, 1.43, 22.93], [-0.47, 6.15, 22.86], [-3.75, 5.22, 23.62], [-2.91, 2.42, 23.63], [-5.41, 3.34, 24.46], [-1.33, 4.35, 24.74], [-3.39, 3.81, 24.82], [-6.61, 1.96, 24.95], [-0.12, 5.78, 24.93], [-3.4, 0.02, 25.07], [-1.38, 7.13, 25.36], [-5.49, 0.5, 25.38], [-3.05, 1.35, 26.32], [-3.84, 6.13, 26.2], [-13.33, 5.48, 26.99], [-6.26, 2.6, 26.96], [-2.18, 4.44, 27.84], [-4.71, 4.51, 28.12], [-6.8, 3.98, 28.18], [-3.4, 5.86, 28.24], [-10.22, 1.98, 8.25], [-13.44, 0.45, 8.25], [-11.29, 0.45, 8.52], [-8.71, 1.0, 7.79], [-13.38, 1.95, 9.36], [-7.1, 6.65, 9.39], [-10.6, 5.32, 10.13], [-9.78, 2.4, 10.07], [-12.18, 3.46, 11.22], [-8.07, 4.39, 10.87], [-10.14, 4.0, 11.29], [-13.39, 2.04, 11.49], [-6.89, 5.78, 11.38], [-10.15, 7.57, 11.58], [-8.15, 7.1, 11.94], [-12.24, 0.55, 11.66], [-9.8, 1.39, 12.8], [-10.64, 6.18, 12.79], [-7.15, 5.15, 13.42], [-13.08, 2.32, 13.56], [-8.8, 3.31, 14.43], [-11.47, 4.29, 14.43], [-13.51, 3.8, 14.68], [-9.98, 1.9, 14.84], [-10.29, 5.7, 14.84], [0.0, 0.0, 14.99], [-11.47, 7.11, 15.25], [-8.8, 0.49, 15.25], [-13.1, 1.41, 16.17], [-7.16, 6.19, 16.17], [-10.54, 5.21, 16.88], [-9.72, 2.39, 16.88], [-12.17, 3.31, 17.81], [-8.09, 4.29, 17.81], [-10.13, 3.8, 18.06], [-13.35, 1.9, 18.21], [-6.91, 5.7, 18.21], [-10.13, 0.0, 18.37], [-8.09, 7.11, 18.62], [-12.17, 0.49, 18.62], [-9.72, 1.41, 19.55], [-10.54, 6.19, 19.55], [-7.16, 5.21, 20.26], [-13.1, 2.39, 20.26], [-8.8, 3.31, 21.18], [-11.47, 4.29, 21.18], [0.0, 3.8, 21.44], [-9.98, 1.9, 21.59], [-10.29, 5.7, 21.59], [0.0, 0.0, 21.75], [-11.47, 7.11, 22.0], [-8.8, 0.49, 22.0], [-13.06, 1.33, 23.02], [-7.17, 6.21, 22.96], [-10.54, 5.17, 23.63], [-9.76, 2.39, 23.61], [-12.28, 3.38, 24.7], [-8.09, 4.34, 24.7], [-10.17, 3.78, 24.86], [-0.01, 1.97, 24.99], [-6.89, 5.76, 25.0], [-10.13, 7.32, 25.44], [-8.11, 7.19, 25.39], [-12.33, 0.7, 25.74], [-9.97, 0.6, 27.11], [-10.47, 5.69, 26.25], [-7.09, 5.51, 27.1], [-0.4, 2.54, 27.05], [-8.73, 3.34, 27.78], [-11.61, 3.25, 27.95], [-0.11, 4.05, 28.18], [-10.13, 4.05, 28.93], [-5.59, 6.84, 52.67], [-5.6, 1.55, 51.21], [-7.84, 5.61, 51.31], [-5.59, 4.25, 49.45], [-7.85, 0.49, 49.58], [-5.6, 6.69, 47.75], [-7.84, 3.05, 47.81], [-5.6, 1.74, 46.05], [-7.85, 5.54, 46.05], [-5.6, 4.28, 44.33], [-7.85, 0.48, 44.33], [-5.6, 6.81, 42.6], [-7.85, 3.01, 42.6], [-5.6, 1.74, 40.88], [-7.85, 5.54, 40.88], [-5.6, 4.28, 39.15], [-7.85, 0.48, 39.15], [-5.6, 6.81, 37.43], [-7.85, 3.01, 37.43], [-5.6, 1.74, 35.71], [-7.85, 5.54, 35.71], [-5.59, 4.3, 34.0], [-7.83, 0.6, 33.96], [-5.63, 6.88, 32.18], [-7.65, 3.03, 32.3], [-5.66, 1.69, 30.46], [-8.01, 5.82, 30.45], [-7.95, 0.42, 28.48], [-10.09, 6.84, 52.67], [-10.1, 1.55, 51.21], [-12.34, 5.61, 51.31], [-10.09, 4.25, 49.45], [-12.35, 0.49, 49.58], [-10.1, 6.69, 47.75], [-12.35, 3.05, 47.81], [-10.1, 1.74, 46.05], [-12.35, 5.54, 46.05], [-10.1, 4.28, 44.33], [-12.35, 0.48, 44.33], [-10.1, 6.81, 42.6], [-12.35, 3.01, 42.6], [-10.1, 1.74, 40.88], [-12.35, 5.54, 40.88], [-10.1, 4.28, 39.15], [-12.35, 0.48, 39.15], [-10.1, 6.81, 37.43], [-12.35, 3.01, 37.43], [-10.1, 1.74, 35.71], [-12.35, 5.54, 35.71], [-10.1, 4.34, 33.93], [-12.34, 0.58, 34.01], [-10.18, 6.75, 32.3], [-12.56, 3.12, 32.22], [-9.98, 1.93, 30.4], [-12.25, 5.71, 30.55], [-12.15, 0.78, 28.13], [-1.09, 6.84, 52.67], [-1.1, 1.55, 51.21], [-3.34, 5.61, 51.31], [-1.09, 4.25, 49.45], [-3.35, 0.49, 49.58], [-1.09, 6.69, 47.75], [-3.34, 3.05, 47.81], [-1.09, 1.74, 46.05], [-3.34, 5.54, 46.05], [-1.09, 4.28, 44.33], [-3.34, 0.48, 44.33], [-1.09, 6.81, 42.6], [-3.34, 3.01, 42.6], [-1.09, 1.74, 40.88], [-3.34, 5.54, 40.88], [-1.09, 4.28, 39.15], [-3.34, 0.48, 39.15], [-1.09, 6.81, 37.43], [-3.34, 3.01, 37.43], [-1.09, 1.74, 35.71], [-3.34, 5.54, 35.71], [-1.09, 4.29, 33.96], [-3.36, 0.44, 34.01], [-0.99, 6.93, 32.14], [-3.33, 2.86, 32.24], [-1.13, 1.78, 30.42], [-3.27, 5.51, 30.84], [-3.42, 2.24, 28.41]], "largest_force_eV_per_A": 0.039}, "notes_on_the_results": {"warnings": ["TeO₂'s bare levels, and so the dipole, are those of its partly filled plane, and may be far from a real surface's. So may the line-up, where the crystals hardly bond.", "PbSe's bare levels, and so the dipole, are those of its partly filled plane, and may be far from a real surface's. So may the line-up, where the crystals hardly bond.", "Spin–orbit coupling may close or invert PbSe's gap, so its edges may be out by a few tenths of an eV.", "The joined cell has rearranged, moving an atom of Te in TeO₂ by 1.8 Å and an atom of Pb in PbSe by 1.8 Å, and another search could end elsewhere.", "The comparison with measurements had no search of the whole zone, and took every spin–orbit shift from r²SCAN, so it doesn't test how the edges of PbSe are found here."]}, "run_times": ["structure search with the learned potential PET-MAD and D3 (228 atoms): 899 s on 16 vCPUs (Intel Xeon).", "r²SCAN+rVV10 potentials and edges of a bulk crystal in our DFT code, 2 runs (2 to 12 atoms): 4 to 5 s each on 16 vCPUs (AMD EPYC).", "HSE06 band edges of a bulk crystal in our DFT code, 2 runs (2 to 12 atoms): 6 to 10 s each on 16 vCPUs (AMD EPYC).", "r²SCAN+rVV10 relaxation of a slab in our DFT code, 5 runs (84 to 228 atoms): 151 to 3,111 s each on 16 vCPUs (AMD EPYC, Intel Xeon).", "r²SCAN+rVV10 single point of a slab in our DFT code, 5 runs (84 to 228 atoms): 89 to 752 s each on 16 vCPUs (AMD EPYC, Intel Xeon).", "HSE06 band edges of TeO₂, at listed points and over the zone, in our DFT code (12 atoms): 17 s on 16 vCPUs (AMD EPYC).", "HSE06 band edges of PbSe, at listed points and over the zone, in our DFT code (2 atoms): 9 s on 16 vCPUs (Intel Xeon).", "HSE06 band edges of PbSe over the zone, without and with spin–orbit coupling, each started from r²SCAN, in our DFT code (2 atoms): 41 s on 16 vCPUs (Intel Xeon)."]}